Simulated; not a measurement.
{"film": "amorphous In–Ga–Zn oxide (In:Ga:Zn = 1:2:1)", "defect": "an oxygen vacancy", "series": "Oxygen vacancies in amorphous In–Ga–Zn oxide (In:Ga:Zn = 1:2:1), from site to site", "method": "Plane-wave PAW DFT in our DFT code, at the one k-point (¼, ¼, ¼) and at the film's own fixed lattice. r²SCAN found the structures, with the middle of a smooth cutoff at 330 eV in the searches and then at 540 eV. HSE06, DD-PBE0 and HISS are single points at those structures, at 510 eV. DD-PBE0 has 1/ε∞ = 0.287 of exact exchange, by the film's calculated ε∞, and HISS is a double range-separated hybrid. An even number of electrons was relaxed without spin, and then tested for a lower magnetic state in r²SCAN, but in the hybrids only at saddles with a narrow gap. \"HSE06, relaxed\" is no single point, but has each structure converged again in HSE06. At each charge DFT relaxed starting structures about the site, and for a full shell that stayed there a learned potential proposed more. The lowest form at the site was taken, which needn't be the lowest in the cell. Where hops were searched, it then settled, step by step, into any lower minimum that it reaches with its electrons kept, either over less than 0.2 eV or, if that minimum is no hop away, by a way no higher than its lowest hop. Values are for the settled form unless they say otherwise. A vacancy lies at that O site of the perfect film which is left over when all O are matched to those by the least movement, so it can move while trapped electrons stay on some of the same metals. An ionised one often settles at another site, and its main level then includes that move. Annealing, which wasn't done, would let an ionised one find lower sites and the glass close up further about it, and so raise its levels. A hop moves an O or H by over 1.5 Å to another site, or changes what an H is bonded to. It keeps any trapped electrons at every minimum and saddle on its way, and in r²SCAN has a barrier back of at least 0.15 eV. Its barrier is r²SCAN's highest saddle over the start, with no zero-point energy or correction for images. Where it has several, those within 0.1 eV of that one were tested too, and some lower ones, as where its prefactor is large. Its rate adds the waiting time over any of them that lengthens the wait by a quarter or more in some method. An untested one may still be the slowest. A rate is along that one way, and counts no time in any minimum but the start. A hop's end may fall further. A single hop may be undone, so these aren't the activation energies of diffusion. Climbing-image nudged elastic bands (NEBs) ran towards the likeliest neighbouring minima. A saddle was sought at each hump, and any that converged was relaxed down both sides, until saddles, or NEBs with no hump, joined the two ends, or a few rounds had run. The lowest hops found are given, with each sort of end in turn. Rates are from harmonic transition-state theory with quantum modes and no thermal expansion, times Skodje and Truhlar's tunnelling factor for a parabolic barrier. A prefactor is one saddle's rate divided by exp(−barrier/kT), so it includes the zero-point energy, which the barrier leaves out. Every method's rate has r²SCAN's prefactor, in which any other mode within 15 cm⁻¹ of zero counts as 15. The modes are the whole cell's, at the lower cutoff. Structures and charges are r²SCAN's. In, Ga and Zn count as bonded to O within 2.65, 2.35 and 2.5 Å, and to H within 2.45, 2.2 and 2.25. A bond to O is broken or made if it passes that by 0.15 Å on both sides. Coordinates are in Å from the O, the vacant site, the H or the middle of two H.", "film's_making": "The film is modelled by 8 cubic, periodic and stoichiometric cells of 171 atoms, with no surface and no hydrogen of their own. A learned potential cooled each from a melt, at 10 K/ps from 1,900 to 700 K, at no pressure. r²SCAN relaxed the cells to zero pressure, though a cube keeps a shear stress of about 1 GPa, and aged them: it put a vacancy (neutral, and +2) or a proton at each O, or a hydride beside each metal atom, relaxed, undid that and relaxed again, and kept any form that was over 0.04 eV lower with no O–O or metal–metal bond. A wider search can still find lower ones. A sputtered or ALD film isn't made so, and its structure may differ.", "known_errors": "At 34 sites r²SCAN's search was repeated with twice the effort and another seed. Of their 50 lowest barriers, 37 stayed within 0.05 eV. The rest moved by a median of 24%, and three several-fold, mostly as the defect began in another form. At the full cutoff and with opposite finite differences, 12 hops' r²SCAN prefactors moved by 0.08 of a decade (root mean square; 20%), but the harmonic approximation itself wasn't tested. Converged again in cells eight times as large, in r²SCAN at the lower cutoff, 61 barriers moved by 0.10 eV (root mean square; 12% of their mean), and most where the defect rearranges the film widely. Nine more had saddles whose filled level lay over r²SCAN's conduction edge or within 0.3 eV of it, and at least four of those ionised. Even with their electrons kept at the defect, the nine fell by 25% on average (17% in HSE06 at those structures), and two by over 75%. At the same structures, 31 r²SCAN barriers differed in VASP by 0.05 eV (root mean square; 6%). Against the RPA at the same structures, 36 barriers of defects with H were on average 12% lower in r²SCAN, and 7 to 8% in HSE06 and DD-PBE0, while HISS's scattered by 12%. For 24 of bare vacancies, the root mean square difference was 5% in HSE06 and DD-PBE0, 10% in r²SCAN and 14% in HISS. ", "lab_check": "We found no measured barrier or rate that is known to be this defect's, so these values are unchecked. Models of films' anneals and transistors' drift that were built on like calculations have missed their tests against measurements.", "cell": {"atoms": "In18 Ga36 Zn18 O99", "side_Å": 12.86, "film's_density_g/cm³": 5.66}, "site": "cell 1, site 118 (InGa2Zn), an O that was chosen at random, apart from its cell's others", "charges": [{"charge": "+2", "start": {"vacant_O_site_in_the_perfect_film": {"its_metals_(and_how_many_O_each_has)": "Ga at 1.85 Å (4 O), Zn at 2.07 Å (5 O), Ga at 2.14 Å (5 O), In at 2.24 Å (6 O)", "Bader_charge_e": -1.32, "electron's_potential_energy_over_the_mean_at_O_eV": 0.04}}, "search": "12 relaxations at neighbouring places, 22 NEBs and 19 saddles", "hops": [{"hop": "the vacancy moves", "saddles_on_the_way": 2, "at_the_highest": "a rearrangement on the way", "film's_change": {"furthest_move": "O by 2.77 Å", "move_over_0.5_Å": "5 O and 1 Ga", "bonds_broken": "2 In–O and 4 Ga–O", "bonds_made": "2 In–O, 3 Ga–O and 2 Zn–O"}, "saddle": {"its_unstable_mode_moves_most": "O", "moving_O's_metals": "Ga at 1.85 Å (5 O), Ga at 1.94 Å (5 O), Zn at 2.07 Å (4 O)", "atoms_within_3.5_Å_of_the_moving_O_xyz": "O 0.00 0.00 0.00; Ga -1.09 -1.49 0.03; Ga 1.63 0.34 -0.99; Zn -0.75 1.33 1.40; Ga -0.89 1.66 -1.62; O 0.95 2.13 -0.91; O -0.18 0.15 -2.71; O 0.33 -2.51 1.09; O -1.72 2.22 -0.02; O -2.80 -0.57 -0.08; O -1.28 -0.17 2.60; O 2.85 0.41 0.46; O 2.13 -1.55 -1.26; O -0.70 -2.65 -1.38; O 0.88 1.64 2.49; In 2.44 -1.88 0.79; In 0.69 -0.50 3.18; Zn 0.69 -2.21 -2.57; Zn 2.20 2.34 1.30", "imaginary_wavenumber_cm⁻¹": 50}, "end": {"metals_about_the_emptied_site": "Ga2Zn"}, "end_over_the_start_eV": {"r²SCAN": -1.82, "HSE06": -1.8, "DD-PBE0": -1.8, "HISS": -1.81, "HSE06, relaxed": -1.79}, "barrier_eV": {"r²SCAN": 0.3, "HSE06": 0.39, "DD-PBE0": 0.41, "HISS": 0.47}, "barrier's_range_across_methods": {"eV": 0.18, "percent_of_their_mean": 45}, "zero-point_change_eV": -0.03, "other_saddles_that_slow_it": [{"over_r²SCAN's_highest_eV": {"r²SCAN": -0.02, "HSE06": -0.02, "DD-PBE0": -0.02, "HISS": 0.0}, "imaginary_wavenumber_cm⁻¹": 47, "zero-point_change_eV": -0.03, "prefactor_THz": {"100 °C": 13.0, "250 °C": 11.0, "400 °C": 11.0}}], "rates": {"100 °C": {"prefactor_THz": 38.0, "log10_of_the_rate_per_second": {"r²SCAN": 9.2, "HSE06": 8.0, "DD-PBE0": 7.7, "HISS": 6.6}, "range_in_decades": 2.6}, "250 °C": {"prefactor_THz": 35.0, "log10_of_the_rate_per_second": {"r²SCAN": 10.2, "HSE06": 9.4, "DD-PBE0": 9.2, "HISS": 8.4}, "range_in_decades": 1.9}, "400 °C": {"prefactor_THz": 34.0, "log10_of_the_rate_per_second": {"r²SCAN": 10.8, "HSE06": 10.1, "DD-PBE0": 10.0, "HISS": 9.4}, "range_in_decades": 1.4}}, "notes": ["At the saddle, a run in relaxed HSE06 failed.", "Its rates count the other saddle given too, while the barrier and the prefactor beside them are those of r²SCAN's highest alone. A height over it is from single points at both saddles, as the search left them, with spin tested only at a narrow gap."]}, {"hop": "the vacancy moves", "saddles_on_the_way": 2, "film's_change": {"furthest_move": "O by 2.61 Å", "move_over_0.5_Å": "2 O and 2 Ga", "bonds_broken": "3 In–O and 2 Ga–O", "bonds_made": "1 In–O, 2 Ga–O and 2 Zn–O"}, "saddle": {"its_unstable_mode_moves_most": "O", "moving_O's_metals": "Ga at 1.83 Å (4 O), In at 2.07 Å (5 O)", "atoms_within_3.5_Å_of_the_moving_O_xyz": "O 0.00 0.00 0.00; Ga 0.72 -1.67 0.13; In -1.91 0.69 -0.38; O 1.26 2.20 1.14; Zn 0.82 0.59 2.61; O 2.49 -1.31 -0.26; O 0.00 -2.57 -1.34; In -0.33 -0.99 -2.74; O -2.18 -1.05 -1.70; Ga 1.63 2.51 -0.59; O -1.72 2.49 0.72; O 0.87 -2.70 1.65; O -3.04 0.08 1.27; Ga 2.84 -0.23 -1.74", "imaginary_wavenumber_cm⁻¹": 133}, "end": {"metals_about_the_emptied_site": "In3Ga"}, "end_over_the_start_eV": {"r²SCAN": 0.31, "HSE06": 0.32, "DD-PBE0": 0.33, "HISS": 0.38, "HSE06, relaxed": 0.32}, "barrier_eV": {"r²SCAN": 0.68, "HSE06": 0.7, "DD-PBE0": 0.72, "HISS": 0.78, "HSE06, relaxed": 0.7}, "barrier's_range_across_methods": {"eV": 0.1, "percent_of_their_mean": 14}, "zero-point_change_eV": -0.02, "rates": {"100 °C": {"prefactor_THz": 6.4, "log10_of_the_rate_per_second": {"r²SCAN": 3.6, "HSE06": 3.4, "DD-PBE0": 3.1, "HISS": 2.2, "HSE06, relaxed": 3.3}, "range_in_decades": 1.4}, "250 °C": {"prefactor_THz": 6.1, "log10_of_the_rate_per_second": {"r²SCAN": 6.2, "HSE06": 6.1, "DD-PBE0": 5.9, "HISS": 5.2, "HSE06, relaxed": 6.0}, "range_in_decades": 1.0}, "400 °C": {"prefactor_THz": 6.0, "log10_of_the_rate_per_second": {"r²SCAN": 7.7, "HSE06": 7.6, "DD-PBE0": 7.4, "HISS": 6.9, "HSE06, relaxed": 7.5}, "range_in_decades": 0.8}}}, {"hop": "the vacancy moves", "saddles_on_the_way": 2, "at_the_highest": "a rearrangement on the way", "film's_change": {"furthest_move": "O by 2.08 Å", "move_over_0.5_Å": "8 O, 2 Ga and 4 Zn", "bonds_broken": "2 In–O, 3 Ga–O and 4 Zn–O", "bonds_made": "1 In–O, 3 Ga–O and 5 Zn–O"}, "saddle": {"its_unstable_mode_moves_most": "O", "moving_O's_metals": "Ga at 1.92 Å (5 O), Ga at 1.99 Å (5 O), Zn at 2.21 Å (5 O), Ga at 2.28 Å (5 O)", "atoms_within_3.5_Å_of_the_moving_O_xyz": "O 0.00 0.00 0.00; Ga -1.05 1.11 -1.15; Ga 0.02 -1.93 0.50; Zn 1.78 0.06 -1.32; Ga -0.05 0.66 2.18; O -0.32 -1.16 2.14; O 0.77 1.91 -1.41; O 1.63 -2.07 -0.54; O 0.42 2.48 1.56; O -2.80 0.88 -0.44; O -1.30 0.32 -2.82; O -1.56 -2.70 -0.22; Ga 1.31 2.95 0.05; Zn -3.01 0.53 1.45; O -1.71 1.46 2.60", "imaginary_wavenumber_cm⁻¹": 61}, "end": {"metals_about_the_emptied_site": "Ga2Zn"}, "end_over_the_start_eV": {"r²SCAN": 0.58, "HSE06": 0.65, "DD-PBE0": 0.66, "HISS": 0.74, "HSE06, relaxed": 0.66}, "barrier_eV": {"r²SCAN": 0.86, "HSE06": 0.98, "DD-PBE0": 1.04, "HISS": 1.25, "HSE06, relaxed": 1.0}, "barrier's_range_across_methods": {"eV": 0.4, "percent_of_their_mean": 39}, "zero-point_change_eV": -0.07, "rates": {"100 °C": {"prefactor_THz": 13.0, "log10_of_the_rate_per_second": {"r²SCAN": 1.5, "HSE06": -0.2, "DD-PBE0": -0.9, "HISS": -3.8, "HSE06, relaxed": -0.4}, "range_in_decades": 5.4}, "250 °C": {"prefactor_THz": 9.2, "log10_of_the_rate_per_second": {"r²SCAN": 4.7, "HSE06": 3.5, "DD-PBE0": 2.9, "HISS": 0.9, "HSE06, relaxed": 3.4}, "range_in_decades": 3.8}, "400 °C": {"prefactor_THz": 8.0, "log10_of_the_rate_per_second": {"r²SCAN": 6.5, "HSE06": 5.6, "DD-PBE0": 5.1, "HISS": 3.5, "HSE06, relaxed": 5.4}, "range_in_decades": 3.0}}}]}, {"charge": "0", "start": {"vacant_O_site_in_the_perfect_film": {"its_metals_(and_how_many_O_each_has)": "Ga at 1.85 Å (4 O), Zn at 2.07 Å (5 O), Ga at 2.14 Å (5 O), In at 2.24 Å (6 O)", "Bader_charge_e": -1.32, "electron's_potential_energy_over_the_mean_at_O_eV": 0.04}, "trapped_electrons": {"of_the_highest_filled_level": "Ga with 3 O has 20% (and gains 0.63 e), In with 4 O has 17% (and gains 0.60 e)", "closest_of_those_metals": "Ga–In at 2.67 Å, against 3.50 in the perfect film"}}, "search": "13 relaxations at neighbouring places, 14 NEBs and 12 saddles", "ionising": "It can give electrons to the conduction band. In r²SCAN the lowest such way found has its top 0.79 eV over the start. That is only an upper bound, and has no rate, since the band lies well over its true edge at this k-point. That way is lower than any hop that was found at this charge, so in r²SCAN it would probably ionise first.", "hops": [{"hop": "the vacancy moves", "saddles_on_the_way": 1, "film's_change": {"furthest_move": "O by 2.92 Å", "move_over_0.5_Å": "2 O, 1 In and 3 Zn", "bonds_broken": "1 Ga–O and 2 Zn–O", "bonds_made": "1 In–O, 3 Ga–O and 4 Zn–O"}, "saddle": {"its_unstable_mode_moves_most": "O", "moving_O's_metals": "Zn at 2.11 Å (4 O), In at 2.12 Å (5 O), Ga at 2.12 Å (4 O)", "atoms_within_3.5_Å_of_the_moving_O_xyz": "O 0.00 0.00 0.00; Zn 1.56 -0.59 1.29; In -1.09 -0.07 -1.82; Ga 0.67 1.95 0.49; Ga -1.34 -1.72 0.96; O -2.44 -0.74 -0.27; O 2.18 1.38 -0.41; O 0.05 -1.59 2.18; O 1.21 1.16 2.11; Zn -2.41 1.23 0.30; O 0.75 0.24 -2.88; Ga 1.63 -2.41 -1.08; O -2.13 1.25 2.28; Ga 2.09 1.48 -2.20; Zn -0.44 1.07 3.19", "imaginary_wavenumber_cm⁻¹": 293}, "end": {"trapped_electrons": {"of_the_highest_filled_level": "Ga with 3 O has 18% (and gains 0.64 e), Zn with 3 O has 17% (and gains 0.46 e)", "closest_of_those_metals": "Ga–Zn at 2.53 Å, against 3.18 in the perfect film"}, "metals_about_the_emptied_site": "InGaZn"}, "end_over_the_start_eV": {"r²SCAN": -0.27, "HSE06": -0.17, "DD-PBE0": -0.15, "HISS": -0.09, "HSE06, relaxed": -0.18}, "barrier_eV": {"r²SCAN": 3.0, "HSE06": 3.35, "DD-PBE0": 3.53, "HISS": 3.87, "HSE06, relaxed": 3.34}, "barrier's_range_across_methods": {"eV": 0.87, "percent_of_their_mean": 26}, "zero-point_change_eV": -0.08, "rates": {"100 °C": {"prefactor_THz": 11000.0, "log10_of_the_rate_per_second": {"DD-PBE0": -31.7, "HISS": -36.3, "HSE06, relaxed": -29.0}, "range_in_decades": 7.3}, "250 °C": {"prefactor_THz": 9100.0, "log10_of_the_rate_per_second": {"DD-PBE0": -18.1, "HISS": -21.3, "HSE06, relaxed": -16.2}, "range_in_decades": 5.2}, "400 °C": {"prefactor_THz": 8400.0, "log10_of_the_rate_per_second": {"DD-PBE0": -10.5, "HISS": -13.1, "HSE06, relaxed": -9.1}, "range_in_decades": 4.0}}, "notes": ["At the saddle, in r²SCAN and HSE06, the highest filled level lies over the conduction edge or within 0.3 eV of it, so in a larger cell the band may take its electrons.", "At the saddle, in HISS, two electrons are unpaired, though the structure was found without spin.", "Its prefactor is unusually large, as the modes are much softer at the saddle. The harmonic rate may be too high."]}]}], "note_on_the_runs": "A run of rough relaxations has up to four, with the time of all and the steps of the longest.", "run_times": ["rough r²SCAN relaxations of a search, in our DFT code, 7 runs (170 atoms): 46 to 459 s each on 8 vCPUs (AMD EPYC).", "rough r²SCAN bands, with their saddles and descents, in our DFT code, 36 runs (170 atoms): 197 to 1,699 s each on 8 vCPUs (AMD EPYC, Intel Xeon).", "r²SCAN saddle search and single point, in our DFT code, 5 runs (170 atoms): 299 to 390 s each on 8 vCPUs (AMD EPYC).", "single points in HSE06, DD-PBE0, HISS, with the search for lower states, in our DFT code, 8 runs (170 atoms): 37 to 290 s each on one H200.", "r²SCAN relaxation and single point, in our DFT code, 4 runs (170 atoms): 230 to 322 s each on 8 vCPUs (AMD EPYC, Intel Xeon).", "HSE06 relaxation and single point, in our DFT code, 4 runs (170 atoms): 20 to 30 s each on one H200.", "the whole cell's rough r²SCAN force constants, by finite differences, in our DFT code, 6 runs (170 atoms): 177 to 208 s each on one H200.", "HSE06 saddle search and single point, in our DFT code, 3 runs (170 atoms): 30 to 35 s each on one H200.", "the whole cell's rough r²SCAN force constants, by finite differences, in our DFT code (170 atoms): 225 s on one H100.", "single points in r²SCAN, HSE06, DD-PBE0, HISS, with the search for lower states, in our DFT code, 2 runs (170 atoms): 40 s each on one H100."]}